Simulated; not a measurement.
{"formula": "Ba3(SeO3)2I2", "space_group": "C2/c", "property": "orbital make-up of the electronic states", "method": {"name": "r²SCAN, with Löwdin's projections of the states", "program": "our DFT code", "known_error": "In our tests on 61 crystals, our DFT code and VASP agreed within 0.05 eV on a centre and 1 point on a share nine times in ten, but another choice of orbitals often changes a share by 10 to 60% of itself, and typically moves a centre by 0.1 eV, or by 0.3 for an early metal's d and 0.7 for a metal's p."}, "notes": ["Our DFT code projects the states on free atoms' orbitals, made orthogonal by Löwdin's method, and our own script averages over energy, so counts and shares are approximate.", "A shell's centre is the mean energy of the middle 80% of its filled states, over all its element's atoms, and its marks are the means around their 10% and 90% points. Its count includes its share of the bonds, so a formally empty shell has one too.", "What a shell has below the lowest energy that is counted, as in the 2s bands of N, O and F, is left out, so its count can be short.", "Energies are from the valence-band top, and states are counted down to −12 eV, or −17 for Ba 5p. A shell may have gaps between its marks, so its centre is a mean and needn't be a level. Weight in a distant band can pull a mark far out, and the centre too.", "The shares of the highest filled and the lowest empty state are means over any states that are degenerate with them. Those within 0.3 eV can differ, since a flatter band nearby can outweigh that state.", "The rest of the states lies in shells that aren't named, such as most elements' outer s, or in no orbital, as between the atoms. Most metals' empty p shells aren't projected on, so their neighbours' counts and shares take in part of that weight.", "The empty d shell of Ba is projected on for the shares, and not for the counts.", "The d shell of Ba is wide enough to take in part of the neighbours' states, so its weight in the filled states can be too high.", "These states are calculated without spin–orbit coupling, which would split Ba 5p, I 5p and Se 4p.", "The remaining notes are on the crystal's structure and ground state.", "The gap in r²SCAN is typically 20 to 30% too narrow, by our tests.", "With spin–orbit coupling a gap in r²SCAN is usually too narrow, so it needn't be nearer the real one than the gap without."], "caution": "The crystal's structure or ground state is in some doubt; see the notes after the results.", "structure": {"cell": {"a": 13.906, "b": 5.935, "c": 15.421, "beta": 93.04}, "sites": [["Ba", "4e", 0, 0.0369, 0.25], ["Ba", "8f", 0.2081, 0.4973, 0.8486], ["Se", "8f", 0.0999, 0.4964, 0.6336], ["I", "8f", 0.1408, 0.0034, 0.9526], ["O", "8f", 0.0165, 0.4692, 0.346], ["O", "8f", 0.1366, 0.2687, 0.6967], ["O", "8f", 0.152, 0.2876, 0.1958]], "relaxed_in": "r²SCAN", "starting_structure": "a guess, made by putting other elements into another crystal's structure, and relaxing or resizing it with learned potentials"}, "values": {"filled_shells": {"Ba 5p": {"electrons_per_atom": 5.9, "centre_eV": -11.17, "lower_mark_eV": -11.7, "upper_mark_eV": -10.0}, "Se 4p": {"electrons_per_atom": 2.1, "centre_eV": -4.82, "lower_mark_eV": -6.1, "upper_mark_eV": -1.7}, "I 5p": {"electrons_per_atom": 5.7, "centre_eV": -0.9, "lower_mark_eV": -1.7, "upper_mark_eV": -0.2}, "O 2p": {"electrons_per_atom": 5.1, "centre_eV": -2.59, "lower_mark_eV": -6.1, "upper_mark_eV": -0.8}}, "shares_within_0.3_eV_of_the_valence_band_top_percent": {"I 5p": 49, "O 2p": 38, "Se 4p": 5, "Ba 5d": 2, "the rest": 6}, "shares_within_0.3_eV_of_the_conduction_band_bottom_percent": {"Ba 5d": 42, "Se 4p": 28, "O 2p": 9, "I 5p": 1, "the rest": 19}, "shares_of_the_highest_filled_state_percent": {"I 5p": 61, "O 2p": 29, "Ba 5d": 3, "Se 4p": 2, "the rest": 5}, "shares_of_the_lowest_empty_state_percent": {"Ba 5d": 42, "Se 4p": 30, "O 2p": 9, "I 5p": 1, "the rest": 18}}, "ground_state": {"method": "r²SCAN", "program": "our DFT code", "energy_above_hull_meV_per_atom": 0, "magnetic_order": "none"}, "notes_on_the_results": {"notes": ["The highest energy at which Ba 5p holds most of the states is −10.95 eV, with no empty range between that and the next filled states.", "The remaining notes are on the crystal's structure and ground state.", "The ground state's band edges weren't searched for again with spin–orbit coupling, so its gap with that may be too wide."]}, "run_times": {"this_property": ["Our DFT code, r²SCAN single point with density of states, 2 runs (26 atoms, 75 k-points, 400-point k-mesh for the density of states): 2.4 to 2.8 min each on 16 vCPUs (Intel Xeon).", "Of these, the runs added for the analysis of the shells (methods run: r²SCAN) used 45 vCPU-minutes.", "Of these, the runs added for the analysis of the band edges (methods run: r²SCAN) used 38 vCPU-minutes.", "A calculation may also rest on runs that weren't added for it."]}}